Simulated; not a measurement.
{"material": "F-43m InSb(110) on Cc Cu₂SiSe₃(010)", "family": "junctions of semiconductors and insulators", "design": {"substrate": "Cu2SiSe3", "film": "InSb", "fit": 1}, "method": "One abrupt interface between two stoichiometric slabs in vacuum, at 0 K, with the film strained to the substrate. Indices are on the axes of each space group's standard setting. Each crystal was relaxed beforehand in r²SCAN+rVV10 in VASP. The learned potential PET-MAD ranked its faces and endings, and with D3 chose the arrangement, and but for magnetic metals and some other magnets set the film's thinning and inner displacements and each slab's far face, which DFT holds as they are. r²SCAN+rVV10 in our DFT code (PAW, 480 eV, dipole correction) relaxed up to 6 Å on each side of the interface, and the same atoms of each slab alone, for up to three pairs of endings. The values are those of the pair with the highest work of separation less the cost of its two cuts, which is the potential's less what the bare slabs gain in DFT. Band edges are those of the unstrained bulk crystals in HSE06, plus any spin–orbit shift from r²SCAN in VASP, lined up by the atoms' potentials in each slab's middle, and followed to the interface along any field there.", "check_against_measurements": {"summary": "The valence offsets were compared with published measurements on 103 pairs, whatever face was measured, and the conduction offsets on 40, many of them derived from measured gaps. They were 0.91 and 0.93 eV off (root mean square). Half of the valence offsets were within 0.38 eV, but 19 missed by over 1 eV, and the worst by 3.9 eV. Sorted afterwards, those with a face that is said to be made neutral by a partly filled plane, or with a warning of a field, did no better than predicting no change, and those with a gap of over 6 eV were about 1.2 eV off. The work and the dipole are unchecked. About a fifth of the library was added after this comparison: most of its magnets, ordered alloys and semimetals, every crystal of over 24 atoms, and those with Pr, Nd or a noble gas.", "properties": {"valence offset": {"bar": "missed, with a mean error in a change of 0.92 eV, against a bar of 0.35 and 1.76 for predicting no change", "least_change_taken_as_resolved": "0.95 eV"}, "conduction offset": {"bar": "missed, with a mean error in a change of 0.70 eV, against a bar of 0.35 and 1.42 for predicting no change", "least_change_taken_as_resolved": "0.95 eV"}}}, "known_limit": "Our DFT code often warns that a k-mesh, which is shifted off Γ, lacks the crystal's symmetry. For 107 bulk crystals with that warning, the HSE06 gaps were within 0.1 eV of VASP's. Its effect on the slabs is untested.", "warnings": ["Nothing tests how far the two crystals would react in time, or whether this interface could be grown. Other faces, endings or oxygen contents can give very different values."], "caution": "Some of these results are doubtful; see the notes after them.", "substrate": {"formula": "Cu2SiSe3", "space_group": "Cc", "lattice_lengths_A": [6.653, 11.686, 6.659], "face": "(010)", "cells_in_the_ending": 1, "outer_planes_before_relaxing": "CuSiSe₂, Cu₂Se₂ at 2.0 Å", "on_the_relaxed_bare_face": "each element's outermost atom lies at a depth of 0.0 Å for Se, 1.0 Å for Cu and 1.0 Å for Si", "hse06_gap_eV": 1.41, "r2scan_rvv10_gap_without_spin_orbit_coupling_eV": 0.71, "spin_orbit_coupling_included": true, "bare_ionisation_energy_eV": 5.6, "bare_electron_affinity_eV": 4.18}, "film": {"formula": "InSb", "space_group": "F-43m", "lattice_lengths_A": [6.528, 6.528, 6.528], "face": "(110)", "cells_in_the_ending": 1, "outer_planes_before_relaxing": "InSb, InSb at 2.3 Å", "on_the_relaxed_bare_face": "each element's outermost atom lies at a depth of 0.0 Å for Sb and 0.9 Å for In", "note": "The lattice lengths are the unstrained crystal's, and the bare levels the strained film's.", "hse06_gap_eV": 0.09, "r2scan_rvv10_gap_without_spin_orbit_coupling_eV": 0.09, "spin_orbit_coupling_included": true, "bare_ionisation_energy_eV": 4.48, "bare_electron_affinity_eV": 4.39}, "fit": "3 cells of InSb(110) on 2 of Cu₂SiSe₃(010), with [1-1-2] along [101], in 84.1 Å² and 156 atoms; the film is strained by −2.7% and −4.5% in the plane and +2.9% along its normal", "values": {"valence_offset_eV": 0.61, "conduction_offset_eV": -0.71, "work_of_separation_J_per_m2": 0.49, "shortest_distance_across_A": 2.6, "interface_dipole_eV": -0.51, "alignment": "straddling (type I), with the lower conduction edge in InSb and the higher valence edge in InSb"}, "standard_errors": {}, "definitions": {"valence_offset_eV": "The film's valence edge less the substrate's.", "conduction_offset_eV": "The film's conduction edge less the substrate's.", "work_of_separation_J_per_m2": "The energy to part the interface into two relaxed slabs, with the film still strained.", "shortest_distance_across_A": "The shortest distance between an atom of the substrate and one of the film.", "interface_dipole_eV": "How far joining raises the film's levels against the substrate's, from where a common vacuum level puts them."}, "search": ["the learned potential PET-MAD, with D3's dispersion, relaxed 32 placings, and has a work of separation of 0.50 J/m² for this one", "Cu₂SiSe₃ ends, before relaxing and in one cell of its face, in CuSiSe₂, Cu₂Se₂ at 2.0 Å", "InSb ends, before relaxing and in one cell of its face, in InSb, InSb at 2.3 Å"], "other_endings": [], "bonding": "shortest distance across 2.60 Å (Sb–Si, the film's atom first); contacts within 1.17 times their covalent radii and 0.7 Å of both atoms' shortest: Sb–Si 2.4 per nm² at 2.60–2.64 Å, In–Cu 2.4 per nm² at 2.63–2.79 Å, In–Se 3.6 per nm² at 2.71–3.04 Å, Sb–Se 1.2 per nm² at 2.78 Å", "structure": {"cell_A": [[-4.545, 6.317, 0.0], [-8.761, -6.317, 0.0], [0.0, 0.0, 60.48]], "symbols": "Se Se Si Cu Se Cu Cu Se Cu Si Se Se Se Se Si Cu Se Cu Cu Se Cu Si Se Se Se Se Si Cu Se Cu Cu Se Cu Si Se Se Se Se Si Cu Se Cu Cu Se Cu Si Se Se Se Se Si Cu Se Cu Cu Se Cu Si Se Se Se Se Si Cu Se Cu Cu Se Cu Si Se Se Se Se Si Cu Se Cu Cu Se Cu Si Se Se Se Se Si Cu Se Cu Cu Se Cu Si Se Se In Sb In Sb In Sb In Sb In Sb In Sb In Sb In Sb In Sb In Sb In Sb In Sb In Sb In Sb In Sb In Sb In Sb In Sb In Sb In Sb In Sb In Sb In Sb In Sb In Sb In Sb In Sb In Sb In Sb In Sb", "substrate_atoms": 96, "positions_from_the_learned_potential_A": [[-10.94, -0.91, 7.43], [-8.69, -3.88, 7.59], [-10.57, -2.92, 8.28], [-12.74, 0.26, 8.43], [-3.25, 2.3, 9.58], [-10.05, -0.16, 9.53], [-5.55, 3.07, 9.67], [-7.69, -0.82, 9.8], [-2.29, 3.16, 11.59], [-4.44, 6.16, 11.62], [-11.03, -0.76, 11.64], [-8.75, -4.07, 11.7], [-7.71, -0.91, 13.54], [-3.3, 2.39, 13.61], [-5.47, 3.01, 13.61], [-9.98, -0.0, 13.64], [-8.72, -3.96, 15.45], [-13.25, -0.02, 15.48], [-10.98, -3.18, 15.6], [-10.99, -0.8, 15.64], [-5.6, 3.16, 17.45], [-9.85, -0.15, 17.47], [-7.68, -0.77, 17.47], [-3.33, 2.25, 17.54], [-11.03, -0.91, 19.38], [-8.74, -3.93, 19.45], [-10.91, -3.31, 19.45], [-4.54, 6.31, 19.48], [-3.29, 2.36, 21.29], [-9.92, -0.02, 21.33], [-5.54, 3.14, 21.44], [-7.67, -0.8, 21.48], [-2.27, 3.16, 23.29], [-13.18, -0.15, 23.32], [-11.01, -0.77, 23.32], [-8.76, -4.07, 23.39], [-7.7, -0.88, 25.25], [-3.32, 2.36, 25.29], [-5.48, 3.0, 25.29], [-10.01, 0.02, 25.32], [-8.83, -3.92, 27.02], [-12.96, 0.07, 26.86], [-2.5, 3.09, 27.42], [-10.85, -0.88, 27.36], [-5.0, 3.38, 28.56], [-10.07, -0.09, 29.35], [-7.74, -0.62, 29.27], [-3.21, 2.1, 29.47], [-4.29, -0.91, 7.43], [-6.58, 2.44, 7.59], [-8.46, 3.4, 8.28], [-6.09, 0.26, 8.43], [-9.91, 2.3, 9.58], [-3.4, -0.16, 9.53], [-7.66, -3.24, 9.67], [-5.58, 5.5, 9.8], [-4.4, -3.16, 11.59], [-6.55, -0.16, 11.62], [-4.37, -0.76, 11.64], [-6.65, 2.24, 11.7], [-5.6, 5.4, 13.54], [-9.96, 2.39, 13.61], [-7.58, -3.31, 13.61], [-3.33, -0.0, 13.64], [-6.61, 2.36, 15.45], [-6.6, -0.02, 15.48], [-8.87, 3.14, 15.6], [-4.34, -0.8, 15.64], [-7.71, -3.16, 17.45], [-3.2, -0.15, 17.47], [-5.58, 5.54, 17.47], [-9.98, 2.25, 17.54], [-4.38, -0.91, 19.38], [-6.63, 2.39, 19.45], [-8.8, 3.01, 19.45], [-6.65, -0.0, 19.48], [-9.94, 2.36, 21.29], [-3.27, -0.02, 21.33], [-7.65, -3.18, 21.44], [-5.56, 5.52, 21.48], [-8.93, 3.16, 23.29], [-6.53, -0.15, 23.32], [-4.36, -0.77, 23.32], [-6.65, 2.25, 23.39], [-5.62, 5.4, 25.19], [-9.97, 2.4, 25.29], [-7.59, -3.28, 25.28], [-3.42, -0.04, 25.4], [-6.6, 2.33, 27.14], [-6.49, -0.05, 27.18], [-8.89, 3.05, 27.31], [-4.3, -0.91, 27.44], [-7.63, -3.01, 28.83], [-3.0, -0.18, 29.17], [-5.32, 5.73, 28.87], [-10.05, 2.24, 29.25], [-2.66, 0.8, 52.2], [-9.2, -4.09, 53.05], [-4.92, 3.41, 50.45], [-2.6, -1.23, 50.32], [-2.65, 0.32, 48.0], [-9.2, -4.33, 48.0], [-4.92, 3.48, 45.63], [-2.6, -1.18, 45.63], [-2.65, 0.32, 43.25], [-9.2, -4.33, 43.25], [-4.92, 3.48, 40.88], [-2.6, -1.18, 40.88], [-2.65, 0.32, 38.51], [-9.2, -4.33, 38.51], [-4.92, 3.48, 36.13], [-2.6, -1.18, 36.13], [-2.68, 0.4, 33.8], [-9.17, -4.32, 33.67], [-4.86, 4.02, 31.28], [-2.97, -1.3, 31.5], [-7.1, 0.8, 52.2], [-4.88, 2.22, 53.05], [-4.81, -2.91, 50.45], [-7.03, -1.23, 50.32], [-7.09, 0.32, 48.0], [-4.88, 1.98, 48.0], [-4.82, -2.84, 45.63], [-7.04, -1.18, 45.63], [-7.09, 0.32, 43.25], [-4.88, 1.98, 43.25], [-4.82, -2.84, 40.88], [-7.04, -1.18, 40.88], [-7.09, 0.32, 38.51], [-4.88, 1.98, 38.51], [-4.82, -2.84, 36.13], [-7.04, -1.18, 36.13], [-6.89, 0.44, 33.81], [-4.79, 2.21, 33.62], [-5.2, -2.92, 31.67], [-7.56, -1.46, 31.85], [-11.53, 0.8, 52.2], [-9.31, 2.22, 53.05], [-9.24, -2.91, 50.45], [-11.47, -1.23, 50.32], [-11.52, 0.32, 48.0], [-9.31, 1.98, 48.0], [-9.25, -2.84, 45.63], [-11.48, -1.18, 45.63], [-11.52, 0.32, 43.25], [-9.31, 1.98, 43.25], [-9.25, -2.84, 40.88], [-11.48, -1.18, 40.88], [-11.52, 0.32, 38.51], [-9.31, 1.98, 38.51], [-9.25, -2.84, 36.13], [-11.48, -1.18, 36.13], [-11.54, 0.29, 33.76], [-9.27, 1.86, 33.9], [-9.23, -3.81, 30.76], [-10.96, -1.33, 31.48]], "relaxed_positions_A": [[-10.94, -0.91, 7.43], [-8.69, -3.88, 7.59], [-10.57, -2.92, 8.28], [-12.74, 0.26, 8.43], [-3.25, 2.3, 9.58], [-10.05, -0.16, 9.53], [-5.55, 3.07, 9.67], [-7.69, -0.82, 9.8], [-2.29, 3.16, 11.59], [-4.44, 6.16, 11.62], [-11.03, -0.76, 11.64], [-8.75, -4.07, 11.7], [-7.71, -0.91, 13.54], [-3.3, 2.39, 13.61], [-5.47, 3.01, 13.61], [-9.98, -0.0, 13.64], [-8.72, -3.96, 15.45], [-13.25, -0.02, 15.48], [-10.98, -3.18, 15.6], [-10.99, -0.8, 15.64], [-5.6, 3.16, 17.45], [-9.85, -0.15, 17.47], [-7.68, -0.77, 17.47], [-3.33, 2.25, 17.54], [-11.03, -0.91, 19.38], [-8.74, -3.93, 19.45], [-10.91, -3.31, 19.45], [-4.54, 6.31, 19.48], [-3.29, 2.36, 21.29], [-9.92, -0.02, 21.33], [-5.54, 3.14, 21.44], [-7.67, -0.8, 21.48], [-2.27, 3.16, 23.29], [-13.18, -0.15, 23.32], [-11.01, -0.77, 23.32], [-8.76, -4.07, 23.39], [-7.68, -0.88, 25.26], [-3.31, 2.36, 25.31], [-5.48, 2.99, 25.29], [-9.96, 0.01, 25.31], [-8.82, -3.9, 27.05], [-13.0, 0.08, 26.9], [-2.46, 3.12, 27.42], [-10.85, -0.84, 27.36], [-5.03, 3.38, 28.59], [-10.06, -0.09, 29.37], [-7.75, -0.63, 29.31], [-3.25, 2.11, 29.43], [-4.29, -0.91, 7.43], [-6.58, 2.44, 7.59], [-8.46, 3.4, 8.28], [-6.09, 0.26, 8.43], [-9.91, 2.3, 9.58], [-3.4, -0.16, 9.53], [-7.66, -3.24, 9.67], [-5.58, 5.5, 9.8], [-4.4, -3.16, 11.59], [-6.55, -0.16, 11.62], [-4.37, -0.76, 11.64], [-6.65, 2.24, 11.7], [-5.6, 5.4, 13.54], [-9.96, 2.39, 13.61], [-7.58, -3.31, 13.61], [-3.33, -0.0, 13.64], [-6.61, 2.36, 15.45], [-6.6, -0.02, 15.48], [-8.87, 3.14, 15.6], [-4.34, -0.8, 15.64], [-7.71, -3.16, 17.45], [-3.2, -0.15, 17.47], [-5.58, 5.54, 17.47], [-9.98, 2.25, 17.54], [-4.38, -0.91, 19.38], [-6.63, 2.39, 19.45], [-8.8, 3.01, 19.45], [-6.65, -0.0, 19.48], [-9.94, 2.36, 21.29], [-3.27, -0.02, 21.33], [-7.65, -3.18, 21.44], [-5.56, 5.52, 21.48], [-8.93, 3.16, 23.29], [-6.53, -0.15, 23.32], [-4.36, -0.77, 23.32], [-6.65, 2.25, 23.39], [-5.61, 5.4, 25.2], [-9.96, 2.39, 25.3], [-7.59, -3.28, 25.28], [-3.38, -0.04, 25.39], [-6.62, 2.34, 27.14], [-6.53, -0.04, 27.24], [-8.9, 3.05, 27.33], [-4.33, -0.91, 27.42], [-7.62, -3.02, 28.89], [-3.04, -0.19, 29.16], [-5.35, 5.72, 28.86], [-10.04, 2.25, 29.29], [-2.63, 0.82, 52.24], [-9.17, -4.08, 53.08], [-4.88, 3.42, 50.49], [-2.56, -1.21, 50.36], [-2.62, 0.34, 48.04], [-9.17, -4.32, 48.04], [-4.89, 3.5, 45.66], [-2.57, -1.16, 45.66], [-2.62, 0.34, 43.29], [-9.17, -4.32, 43.29], [-4.89, 3.5, 40.91], [-2.57, -1.16, 40.91], [-2.62, 0.34, 38.54], [-9.17, -4.32, 38.54], [-4.89, 3.5, 36.16], [-2.57, -1.16, 36.16], [-2.61, 0.47, 33.86], [-9.09, -4.24, 33.7], [-4.88, 4.03, 31.29], [-2.96, -1.24, 31.53], [-7.06, 0.82, 52.24], [-4.85, 2.24, 53.08], [-4.77, -2.89, 50.49], [-7.0, -1.21, 50.36], [-7.06, 0.34, 48.04], [-4.84, 2.0, 48.04], [-4.78, -2.82, 45.66], [-7.01, -1.16, 45.66], [-7.06, 0.34, 43.29], [-4.84, 2.0, 43.29], [-4.78, -2.82, 40.91], [-7.01, -1.16, 40.91], [-7.06, 0.34, 38.54], [-4.84, 2.0, 38.54], [-4.78, -2.82, 36.16], [-7.01, -1.16, 36.16], [-6.83, 0.4, 33.8], [-4.77, 2.24, 33.64], [-5.13, -2.94, 31.72], [-7.55, -1.57, 31.92], [-11.5, 0.82, 52.24], [-9.28, 2.24, 53.08], [-9.21, -2.89, 50.49], [-11.43, -1.21, 50.36], [-11.49, 0.34, 48.04], [-9.28, 2.0, 48.04], [-9.22, -2.82, 45.66], [-11.44, -1.16, 45.66], [-11.49, 0.34, 43.29], [-9.28, 2.0, 43.29], [-9.22, -2.82, 40.91], [-11.44, -1.16, 40.91], [-11.49, 0.34, 38.54], [-9.28, 2.0, 38.54], [-9.22, -2.82, 36.16], [-11.44, -1.16, 36.16], [-11.51, 0.29, 33.78], [-9.21, 1.83, 33.96], [-9.29, -3.85, 30.74], [-11.0, -1.35, 31.5]], "largest_force_eV_per_A": 0.021}, "notes_on_the_results": {"warnings": ["r²SCAN inverts InSb's bands, at least with spin–orbit coupling, so its shifts are those of its p and s levels at Γ, which were told apart once beforehand. Its edges are less sure for that.", "The joined cell has rearranged, moving an atom of In in InSb by 1.2 Å, and another search could end elsewhere."]}, "run_times": ["structure search with the learned potential PET-MAD and D3 (156 atoms): 200 s on 16 vCPUs (AMD EPYC).", "r²SCAN+rVV10 potentials and edges of a bulk crystal in our DFT code, 2 runs (2 to 12 atoms): 5 to 14 s each on 16 vCPUs (AMD EPYC).", "HSE06 band edges of a bulk crystal in our DFT code, 2 runs (2 to 12 atoms): 6 to 31 s each on 16 vCPUs (AMD EPYC).", "r²SCAN+rVV10 relaxation of a slab in our DFT code, 3 runs (60 to 156 atoms): 99 to 567 s each on 16 vCPUs (AMD EPYC, Intel Xeon).", "r²SCAN+rVV10 single point of a slab in our DFT code, 3 runs (60 to 156 atoms): 30 to 420 s each on 16 vCPUs (AMD EPYC, Intel Xeon)."]}